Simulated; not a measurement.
{"formula": "BaBe2(AsO4)2", "space_group": "P-3m1", "property": "band gap", "method": {"name": "HSE06, without phonons or spin–orbit coupling, but for the values that name the coupling", "program": "dft", "known_error": "In our tests on crystals other than halides to which it gave 4 to 6 eV, HSE06 missed 14 measured band gaps by 0.4 eV on average, nearly always too narrow, and 28 edges of absorption by as much, either way."}, "structure": {"cell": {"a": 5.236, "c": 7.67}, "sites": [["Ba", "1a", 0, 0, 0], ["Be", "2d", "1/3", "2/3", 0.2886], ["As", "2d", "1/3", "2/3", 0.7076], ["O", "2d", "1/3", "2/3", 0.4938], ["O", "6i", 0.4971, 0.5029, 0.2018]], "relaxed_in": "r²SCAN", "starting_structure": "a guess, made by putting other elements into another crystal's structure, and relaxing or resizing it with learned potentials"}, "values": {"band_gap_eV": 5.96, "gap_type": "direct", "valence_top_at": "Γ", "conduction_bottom_at": "Γ", "least_direct_gap_eV": 5.96, "band_gap_with_spin_orbit_eV": 5.96}, "ground_state": {"method": "r²SCAN", "program": "dft", "energy_above_hull_meV_per_atom": 0, "band_gap_eV": 4.75, "magnetic_order": "none"}, "notes_on_the_results": {"notes": ["Spin–orbit coupling doesn't change the gap in r²SCAN on this structure, and so is taken not to change HSE06's."]}, "run_times": {"this_property": ["HSE06 single point with band energies (13 atoms, 36 k-points, bands at 3 k-points): 10 s on 16 vCPUs (AMD EPYC).", "r²SCAN+SOC single point with band energies (13 atoms, 75 k-points, with a search for the band edges over many further k-points): 8 s on 16 vCPUs (AMD EPYC).", "Together these used 4.8 vCPU-minutes.", "Of these, the runs added for a study of the band edges with spin–orbit coupling (methods run: r²SCAN+SOC) used 2.1 vCPU-minutes.", "A calculation may also rest on runs that weren't added for it."]}}